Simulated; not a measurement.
{"title": "Diffusion of Be through orthorhombic MoN, as an interstitial", "series": ["Be in conducting nitrides, between the sites", "Guests in orthorhombic MoN, between the sites"], "method": "Plane-wave PAW DFT in our DFT code, in a neutral periodic cell of the ideal crystal, of fixed size, at 0 K, with no zero-point energy or spin–orbit coupling. The learned potentials PET-MAD-S 1.6 and PET-OMat-S 1.0 proposed starting structures, and give none of the values. r²SCAN relaxed them with quicker settings: a 2×2×2 k-mesh, a smearing of 0.2 eV, coarser grids, larger cores for a host's late metals, and plane waves that fade out around 390 eV. r²SCAN's energies are single points at those structures, on a 7×7×6 mesh (interpolated from a coarser one) with that cutoff at 510 eV and a search for lower electronic and magnetic states, and are extrapolated from a smearing of 0.1 eV to none. PBEsol, RPBE and optB86b-vdW gave single points on the coarse mesh, with spin only where r²SCAN has moments and with those structures stretched to each one's own lattice, and take r²SCAN's correction for the mesh.", "search": "As the barrier was high, each potential led a search of its own. In the one that is kept, the potential found 11 forms and tried 38 paths between them. Over both, r²SCAN made 23 relaxations, screened the saddles that could matter by single points, and made 11 climbing-image elastic bands, from bent starts. No saddle's vibrations were calculated. The search lets the guest push out a host atom that stays near, but adds no other defect to the ideal crystal. This is diffusion through the perfect lattice, while in a real film grain boundaries are often much faster.", "definitions": "The migration barrier is the highest saddle of the lowest path found on which the guest can travel without end, over the defect's lowest form. The highest saddle over the guest's own element is the solution energy plus the barrier. The guest comes from hexagonal close-packed Be. A relaxation volume is by how much the defect would swell the crystal at a fixed shape (which the bulk modulus also assumes), and directions are on the conventional cell's three axes.", "known_errors": "Interstitials' barriers in compounds haven't been checked against measurements. In tests, a final mesh 1.6 times as dense moved 9 barriers by 0.01 eV on average (0.4% of their size, and 0.03 eV at most), and 21 vacancies' formation energies by 0.03 eV on average (1.4% of their size, and 0.13 eV at most). Cells of twice the size moved 14 barriers by 0.09 eV on average (3.0% of their size, and 0.39 eV at most), and 12 vacancies' formation energies by 0.07 eV on average (2.3% of their size, and 0.29 eV at most). VASP in our DFT code's place moved 7 barriers by 0.01 eV on average (0.3% of their size, and 0.02 eV at most), and 4 vacancies' formation energies by 0.01 eV on average (0.3% of their size, and 0.02 eV at most). The search can miss a lower path or form. Of 53 routes that a test searched again, twice as hard and with other potentials, 4 ended with a saddle or a resting form over 0.1 eV lower, and 2 with one that much higher, by up to 23% of the barrier. ", "doubts": ["Some of these results are doubtful; see the notes after them."], "host": {"name": "orthorhombic MoN", "structure": "MnP type, a distortion of the NiAs stacking, as a model of the hexagonal δ phase, which is unstable at 0 K in r²SCAN", "space_group": "Pnma (62)", "r²SCAN lattice constants, Å": [5.619, 2.854, 5.016], "r²SCAN bulk modulus, GPa": 355, "supercell": "96 sites, at least 10.24 Å from their images", "formation energy, eV per atom": {"r²SCAN": -0.51, "PBEsol": -0.61, "RPBE": -0.22, "optB86b-vdW": -0.59}, "r²SCAN mean Bader charges, e": {"Mo": 1.48, "N": -1.48}, "r²SCAN chemical potentials, in eV from the pure elements'": {"Mo-rich": {"Mo": 0.0, "N": -1.03}, "N-rich": {"Mo": -1.03, "N": 0.0}}}, "values": {"migration barrier, eV": {"r²SCAN": 3.38, "PBEsol": 3.12, "RPBE": 2.82, "optB86b-vdW": 3.06}, "solution energy, eV": {"r²SCAN": 2.02, "PBEsol": 2.0, "RPBE": 1.97, "optB86b-vdW": 1.95}, "highest saddle over the guest's own element, eV": {"r²SCAN": 5.39, "PBEsol": 5.12, "RPBE": 4.78, "optB86b-vdW": 5.01}, "directions": "That barrier is for travel within the (1 0 0) plane or any equivalent.", "migration barrier in all three dimensions (an upper bound), eV": {"r²SCAN": 3.47, "PBEsol": 3.83, "RPBE": 3.39, "optB86b-vdW": 3.61}, "agreement": "r²SCAN, PBEsol, RPBE and optB86b-vdW put the migration barrier from 2.82 to 3.38 eV, a spread of 17% of r²SCAN's value."}, "rates": {"about": "Each is log₁₀ of a rate in s⁻¹, as ν exp(−E/kT) with that functional's energy. ν is 19 THz, the frequency in a sine-shaped well of the limiting hop's r²SCAN height, length and mass. That leaves out the entropy and the number of equivalent hops, which can add two or more decades, and an error of 0.1 eV is 0.75 decades at 400 °C.", "one interstitial's passages over the highest saddle": {"100 °C": {"r²SCAN": -32.3, "PBEsol": -28.9, "RPBE": -24.8, "optB86b-vdW": -28.0}, "400 °C": {"r²SCAN": -12.0, "PBEsol": -10.1, "RPBE": -7.8, "optB86b-vdW": -9.6}, "800 °C": {"r²SCAN": -2.6, "PBEsol": -1.4, "RPBE": 0.1, "optB86b-vdW": -1.1}}}, "the lowest form, in r²SCAN": {"form": "The guest lies off the sites, 1.63 Å from the nearest.", "guest's nearest atoms' distances, Å": {"N": [1.65, 1.66, 1.67]}, "guest's Bader charge, e": 1.61, "guest's Bader volume, Å³": 1.4, "guest's moment, μB": 0.0, "relaxation volume, Å³": 6.6, "atoms around the guest (x y z from it, Å)": "N -0.16 -0.01 1.64; N 0.06 1.43 -0.84; N 0.06 -1.47 -0.80; Mo -1.54 -0.06 -1.62; Mo 1.40 1.53 1.00; Mo -1.55 1.54 0.73; Mo -1.54 -1.58 0.74; Mo 1.39 -1.56 1.02; Mo 1.41 -0.07 -1.89; N 2.64 -0.02 0.00; N -2.96 -0.02 -0.03; N -0.15 2.81 1.73; N -0.11 -0.04 -3.36; N -0.16 -2.89 1.72; Mo 1.36 0.03 3.20"}, "the highest saddle, in r²SCAN": {"on a hop in which": "the guest moves 1.69 Å and an atom of N moves 1.11 Å", "guest's nearest atoms' distances, Å": {"N": [1.43]}, "guest's Bader charge, e": 1.31, "guest's Bader volume, Å³": 2.5, "guest's moment, μB": 0.0, "relaxation volume, Å³": 12.9, "atoms around the guest (x y z from it, Å)": "N 1.30 -0.51 0.30; Mo -1.37 1.13 1.13; Mo -1.38 -0.60 -1.48; Mo 1.67 -0.49 -1.66; N 0.13 0.98 -2.21; N 0.28 2.40 0.26; Mo 1.68 1.14 1.34; Mo -1.28 -1.91 1.04; N 0.14 -1.86 -2.25; N -2.71 0.97 -0.55; Mo 1.69 -2.08 1.30; N 0.14 1.00 2.82; Mo -1.24 2.47 -1.25; N 2.95 1.06 -0.58; N 0.29 -3.23 0.25; N -2.55 -0.44 1.99; N 0.13 -1.85 2.72; Mo 1.59 2.47 -1.50; N -2.79 -1.87 -0.55"}, "path": {"about": "Energies here are r²SCAN's with the quicker settings, over form A, which is the lowest with the final ones. These hops can be repeated without end, and each round advances the guest by 2.85 Å along [0 1 0] on average.", "forms": {"A": {"energy, eV": 0.0, "form": "The guest lies off the sites, 1.63 Å from the nearest."}, "B": {"energy, eV": 3.05, "form": "The guest is on a site of N, 0.3 Å from its centre. An atom of N lies off the sites, 1.43 Å from the guest."}}, "hops": [{"from": "A", "to": "B", "in which": "the guest moves 1.69 Å and an atom of N moves 1.11 Å", "top, eV": 3.31}, {"from": "B", "to": "A", "in which": "the guest moves 1.69 Å and an atom of N moves 1.11 Å", "top, eV": 3.31}]}, "notes_on_the_results": {"doubts": ["With the quicker settings the perfect supercell distorts by itself, and gains 0.07 eV. Its defects may distort it differently, so their energies are uncertain by about that much."]}, "run_times": ["r²SCAN relaxation of the perfect supercell, in our DFT code (96 atoms): 48 s on 16 vCPUs (AMD EPYC).", "r²SCAN single points at the full cutoff, on the fine mesh with a search for lower electronic states, and on the coarse mesh, in our DFT code (96 atoms): 607 s on 16 vCPUs (AMD EPYC).", "single points in PBEsol, RPBE, optB86b-vdW, in our DFT code (96 atoms): 63 s on 8 vCPUs (AMD EPYC).", "relaxations of a reference crystal or molecule in each functional, in our DFT code, 8 runs (1 to 8 atoms): 6 to 66 s each on 8 vCPUs (AMD EPYC).", "a search for forms and paths with the learned potential PET-OMat-S 1.0, which only proposes structures (97 atoms): 1,160 s on 8 vCPUs (AMD EPYC).", "a stretch of the search for the lowest path, which is many r²SCAN relaxations and elastic bands, in our DFT code, 2 runs (97 atoms): 119 to 130 s each on one H100.", "a search for forms and paths with the learned potential PET-MAD-S 1.6, which only proposes structures (97 atoms): 1,076 s on 8 vCPUs (AMD EPYC).", "r²SCAN single points at the full cutoff, on the fine mesh with a search for lower electronic states, and on the coarse mesh, in our DFT code, 4 runs (97 atoms): 34 to 40 s each on one H100.", "single points in PBEsol, RPBE, optB86b-vdW, in our DFT code (97 atoms): 20 s on one H100."]}